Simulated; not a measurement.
{"reaction": "W(CO)5 + HF → WHF(CO)5", "what": "Oxidative addition in the gas: the metal inserts into the F–H bond of HF.", "about": "One reaction of two uncharged molecules in the gas. The first is a precursor for atomic layer or chemical vapour deposition, a fragment of one or the product of its earlier exchanges, and the other a co-reactant, etchant, by-product or radical that it may meet. Such reactions run where doses overlap, and are only analogues of those on a surface. The reaction was listed by rule, so the same pair may react faster in another way, and its molecules may never have been made. Each is taken as a monomer, though some, such as BH3 and many of Al's, dimerise. Formulas show which atoms are joined, and no multiple bonds.", "method": {"program": "PySCF 2.15.1, in Gaussian basis sets with density fitting. Elements beyond Kr have scalar-relativistic core potentials, and lighter ones no relativity.", "search": "The learned potential OrbMol-v2 searched each molecule's shapes, conformers and spins. It sought the path from random guesses with the bonds half made, and by drawing the free molecules together, and followed each saddle down on both sides. Isomers of one complex are taken to interconvert freely.", "structures": "The lowest few forms of each molecule and the lowest path's saddles were relaxed in ωB97X-D3(BJ), in def2-TZVP with def2-SVP on C and H. So were that path's intermediates, and the reactants' complex and the deepest one where the potential binds them by over 34 kJ/mol, in one whole spin. That functional also gave the harmonic vibrations (by finite differences), the dipoles, the Mayer bond orders and the Hirshfeld charges, whose free atoms are spherical, spin-restricted Hartree–Fock ones.", "energies": "Single points on those structures in def2-TZVPD, with no counterpoise correction. ωB97M-V is the main method, and each molecule has the spin that is lowest in it. Open shells are unrestricted, and so is a singlet saddle, pair's complex or molecule with a partly filled d shell, where ωB97X-D3(BJ) finds that lower. Those states were tested for stability only in that functional, from which the others start. The d⁰ molecules of Cr, Ru and Os were tested too, unless a doubt says otherwise, but are taken as open shells only where all four functionals prefer that by 8 kJ/mol or more, since exact exchange favours it. Other singlet molecules are restricted and untested. r²SCAN has no exact exchange, and usually puts barriers too low. Spin–orbit coupling is left out, but for the levels of free O, OH and halogen atoms, which are from separate first-order PBE0 runs in our DFT code.", "CCSD(T)": "On restricted Hartree–Fock orbitals with a frozen core, in def2-TZVPP, plus MP2's change on going to def2-QZVPP. It isn't extrapolated to a complete basis. Transition metals' outer s and p shells, and the d shells of Ga to Br and In to I, are correlated in these valence bases with no counterpoise correction, which overbinds their saddles and complexes (by up to 26 kJ/mol, or 39%, in a few tests in MP2).", "thermal_terms": "Ideal gases at 1 bar, of rigid rotors with unscaled harmonic vibrations, each in one conformer. The entropy of modes under about 100 cm⁻¹ is damped by Grimme's formula. All the methods share these terms.", "rates": "Transition-state theory from the free reactants over each saddle, with Eckart's tunnelling. That is in series with their meeting, as hard spheres 5 Å across, and with the products' parting, by detailed balance with such a meeting (or for a single product, with its falling apart at kT/h). They're forward rates, in the limit of high pressure, with any complex in a steady state. An error of 10 kJ/mol changes one eightfold at 300 °C. The shared entropies' error can be tenfold too, and isn't in the spread."}, "known_errors": ["Against measurements on small molecules, ωB97M-V missed three of our five marks. Its reaction enthalpies are off by 7 kJ/mol on average (8%) in 27 cases with no transition metal, which passed, and by 20 (24%) in 14 with one, which missed. Its 16 rates of abstraction are off threefold on average, which passed. Its 12 other rates are off twentyfold, and their changes between like cases by 106%, which missed. The worst are its only two of transition metals: Ti(NMe2)4 with NH3 is ten million times too slow, for no known reason, and Fe(CO)4 with H2, which changes spin, 20,000 times too fast. Its 20 activation energies are off by 7 kJ/mol (42%), which missed. In that order CCSD(T), which lacks that Ti case, is off by 6%, 16%, elevenfold, eightfold and 21%. Four more cases have no calculated rate. Nearly all the rates are of silanes and germanes, and none is of Mo, W, Ru, Rh or Ir, nor of an exchange between centres, a silylation, an addition to an oxo or a transfer of O.", "In 47 random cases with a rate, most of them small, a separate search from other random starts gave one over ten times higher in 1 (2%), by 300,000 times, and over ten times lower in 2.", "DFT refines only the potential's lowest saddle for a stage, unless that fails. "], "molecules": {"W(CO)5": {"spin": "singlet", "charges_e": ["W +0.13"], "dipole_D": 3.02, "symmetry_number": 4}, "HF": {"spin": "singlet", "reacting_bonds": ["F–H 0.93 Å, order 0.97"], "charges_e": ["F -0.22"], "dipole_D": 1.9, "symmetry_number": 1}, "WHF(CO)5": {"spin": "singlet", "reacting_bonds": ["W–F 2.02 Å, order 0.75", "W–H 1.73 Å, order 0.65"], "charges_e": ["W +0.13"], "dipole_D": 1.42, "symmetry_number": 1}}, "the_parted_bond_in_the_product": "F–H 3.59 Å, order 0.03", "reaction_enthalpy_at_298_K_kJ_mol": {"ωB97M-V": -81.4, "PW6B95-D3(BJ)": -54.6, "PBE0-D3(BJ)": -49.1, "r²SCAN-D4": -58.0, "CCSD(T)": -64.6, "range": "32.3 kJ/mol, 52% of their mean size", "signs": "agree"}, "of_which_zero_point_kJ_mol": -0.3, "reaction_entropy_at_298_K_J_mol_K": -126.7, "ωB97M-V_reaction_free_energy_at_1_bar_kJ_mol": {"100 °C": -34.0, "200 °C": -21.2, "300 °C": -8.6, "400 °C": 3.9}, "paths": [{"whole_spin": "singlet", "tries": 192, "path": "The lowest found. A lower one may exist.", "stages": [{"saddle_between": "the reactants' complex and the product, by descents in DFT", "imaginary_mode_cm-1": "1217i", "enthalpy_over_the_free_reactants_at_298_K_kJ_mol": {"ωB97M-V": 51.1, "PW6B95-D3(BJ)": 61.6, "PBE0-D3(BJ)": 60.4, "r²SCAN-D4": 43.5, "CCSD(T)": 60.2, "range": "18.1 kJ/mol, 33% of their mean size", "signs": "agree"}, "of_which_zero_point_kJ_mol": -5.6, "entropy_at_298_K_J_mol_K": -127.1, "parting": ["F–H 1.41 Å, order 0.25"], "forming": ["W–F 2.18 Å, order 0.46", "W–H 1.76 Å, order 0.45"], "other_bonds_between_the_two": ["C–H 1.72 Å, order 0.18"], "charge_on_the_first_reactants_atoms_e": 0.18, "structure_Å": "W 0.00 0.00 0.00; C -0.55 1.93 0.25; O -0.88 3.02 0.38; C -1.90 -0.23 -0.54; O -3.01 -0.34 -0.85; C 0.49 0.33 -1.99; O 0.72 0.53 -3.08; C 1.99 0.56 0.63; O 3.02 0.88 0.97; C -0.53 -0.47 1.95; O -0.86 -0.71 3.01; F 0.50 -2.10 -0.30; H -0.75 -1.51 -0.51"}], "lowest_complexes_found": [{"what": "the reactants' complex", "enthalpy_over_the_free_reactants_at_298_K_kJ_mol": {"ωB97M-V": -45.0, "PW6B95-D3(BJ)": -42.7, "PBE0-D3(BJ)": -41.8, "r²SCAN-D4": -49.4, "range": "7.6 kJ/mol, 17% of their mean size", "signs": "agree"}, "entropy_at_298_K_J_mol_K": -100.5, "parting": ["F–H 0.93 Å, order 0.93"], "forming": ["W–F 2.44 Å, order 0.17", "W–H 2.92 Å, order 0.00"], "charge_on_the_first_reactants_atoms_e": -0.18}]}], "rates": {"°C": [100, 200, 300, 400], "log10_rate_constant_cm3_per_molecule_and_s": {"ωB97M-V": [-19.8, -18.3, -17.2, -16.5], "PW6B95-D3(BJ)": [-21.2, -19.4, -18.2, -17.3], "PBE0-D3(BJ)": [-21.1, -19.3, -18.1, -17.2], "r²SCAN-D4": [-18.7, -17.4, -16.5, -15.9], "CCSD(T)": [-21.0, -19.3, -18.1, -17.2], "range": [2.5, 2.0, 1.7, 1.4]}, "ωB97M-V_log10_chance_per_collision": [-10.5, -9.0, -8.0, -7.3], "ωB97M-V_limited_at_300_°C_by": "a saddle", "ωB97M-V_tunnelling_factor_at_the_highest_saddle": [2.9, 1.9, 1.5, 1.4]}, "doubts": ["A single product has to lose its energy in collisions, so at a reactor's low pressure the rate can be far lower, or the product may fall apart in another way.", "Some of these results are doubtful; see the notes after them."], "notes_on_the_results": {"doubts": ["The product's values are for its lowest isomer, whose new ligands are 146° apart. The path may end in a higher isomer that has them side by side, and no way between the two was sought."]}, "run_times": ["search over shapes, conformers and spins, with the learned potential OrbMol-v2, 3 runs (2 to 13 atoms): 12 to 60 s each on 4 vCPUs (AMD EPYC).", "ωB97X-D3(BJ) relaxations and vibrations, and single points in four functionals, in PySCF (11 atoms): 1,196 s on 8 vCPUs (AMD EPYC).", "ωB97X-D3(BJ) relaxations and vibrations, and single points in four functionals, in PySCF (2 atoms): 10 s on 4 vCPUs (AMD EPYC).", "ωB97X-D3(BJ) relaxations and vibrations, and single points in four functionals, in PySCF (13 atoms): 3,674 s on 16 vCPUs (Intel Xeon).", "search for a reaction's path, with the learned potential OrbMol-v2, 2 runs (13 atoms): 325 to 367 s each on 16 vCPUs (AMD EPYC, Intel Xeon).", "ωB97X-D3(BJ) saddle search and vibrations, and single points in four functionals, in PySCF (13 atoms): 3,012 s on 16 vCPUs (Intel Xeon).", "ωB97X-D3(BJ) relaxation of a complex, its vibrations, and single points in four functionals, in PySCF (13 atoms): 1,303 s on 16 vCPUs (Intel Xeon).", "CCSD(T) in a triple-zeta basis, and MP2 in that and a quadruple-zeta one, in PySCF, 3 runs (11 to 13 atoms): 2,952 to 8,308 s each on 32 vCPUs (AMD EPYC).", "CCSD(T) in a triple-zeta basis, and MP2 in that and a quadruple-zeta one, in PySCF (2 atoms): 4 s on 4 vCPUs (AMD EPYC)."]}